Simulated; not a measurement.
{"material": "Fm-3m Na₂O(110) on P2₁/c Sr₂B₂O₅(001)", "family": "junctions of semiconductors and insulators", "design": {"substrate": "Sr2B2O5", "film": "Na2O", "fit": 1}, "method": "One abrupt interface between two stoichiometric slabs in vacuum, at 0 K, with the film strained to the substrate. Indices are on the axes of each space group's standard setting. Each crystal was relaxed beforehand in r²SCAN+rVV10 in VASP. The learned potential PET-MAD ranked its faces and endings, and with D3 chose the arrangement, and but for magnetic metals and some other magnets set the film's thinning and inner displacements and each slab's far face, which DFT holds as they are. r²SCAN+rVV10 in our DFT code (PAW, 480 eV, dipole correction) relaxed up to 6 Å on each side of the interface, and the same atoms of each slab alone, for up to three pairs of endings. The values are those of the pair with the highest work of separation less the cost of its two cuts, which is the potential's less what the bare slabs gain in DFT. Band edges are those of the unstrained bulk crystals in HSE06, plus any spin–orbit shift from r²SCAN in VASP, lined up by the atoms' potentials in each slab's middle, and followed to the interface along any field there.", "check_against_measurements": {"summary": "The valence offsets were compared with published measurements on 103 pairs, whatever face was measured, and the conduction offsets on 40, many of them derived from measured gaps. They were 0.91 and 0.93 eV off (root mean square). Half of the valence offsets were within 0.38 eV, but 19 missed by over 1 eV, and the worst by 3.9 eV. Sorted afterwards, those with a face that is said to be made neutral by a partly filled plane, or with a warning of a field, did no better than predicting no change, and those with a gap of over 6 eV were about 1.2 eV off. The work and the dipole are unchecked. About a fifth of the library was added after this comparison: most of its magnets, ordered alloys and semimetals, every crystal of over 24 atoms, and those with Pr, Nd or a noble gas.", "properties": {"valence offset": {"bar": "missed, with a mean error in a change of 0.92 eV, against a bar of 0.35 and 1.76 for predicting no change", "least_change_taken_as_resolved": "0.95 eV"}, "conduction offset": {"bar": "missed, with a mean error in a change of 0.70 eV, against a bar of 0.35 and 1.42 for predicting no change", "least_change_taken_as_resolved": "0.95 eV"}}}, "known_limit": "Our DFT code often warns that a k-mesh, which is shifted off Γ, lacks the crystal's symmetry. For 107 bulk crystals with that warning, the HSE06 gaps were within 0.1 eV of VASP's. Its effect on the slabs is untested.", "warnings": ["Only those faces of Sr₂B₂O₅ that have small cells were tried, so it may have one of lower energy.", "Nothing tests how far the two crystals would react in time, or whether this interface could be grown. Other faces, endings or oxygen contents can give very different values."], "substrate": {"formula": "Sr2B2O5", "space_group": "P2_1/c", "lattice_lengths_A": [7.723, 5.335, 11.824], "face": "(001)", "cells_in_the_ending": 1, "outer_planes_before_relaxing": "SrO₂, SrO at 0.4 Å, B₂O at 1.0 Å, O₂ at 2.0 Å", "on_the_relaxed_bare_face": "each element's outermost atom lies at a depth of 0.0 Å for O, 0.3 Å for Sr and 0.9 Å for B", "hse06_gap_eV": 6.17, "r2scan_rvv10_gap_without_spin_orbit_coupling_eV": 4.93, "spin_orbit_coupling_included": true, "bare_ionisation_energy_eV": 6.19, "bare_electron_affinity_eV": 0.02}, "film": {"formula": "Na2O", "space_group": "Fm-3m", "lattice_lengths_A": [5.461, 5.461, 5.461], "face": "(110)", "cells_in_the_ending": 1, "outer_planes_before_relaxing": "Na₂O, Na₂O at 1.9 Å", "on_the_relaxed_bare_face": "each element's outermost atom lies at a depth of 0.0 Å for Na and 0.1 Å for O", "note": "The lattice lengths are the unstrained crystal's, and the bare levels the strained film's.", "hse06_gap_eV": 3.59, "r2scan_rvv10_gap_without_spin_orbit_coupling_eV": 2.64, "spin_orbit_coupling_included": false, "bare_ionisation_energy_eV": 4.86, "bare_electron_affinity_eV": 1.27}, "fit": "2 cells of Na₂O(110) on 1 of Sr₂B₂O₅(001), with [001] along [010], in 41.2 Å² and 132 atoms; the film is strained by +0.0% and −2.3% in the plane and +0.6% along its normal", "values": {"valence_offset_eV": 1.15, "conduction_offset_eV": -1.42, "work_of_separation_J_per_m2": 1.57, "shortest_distance_across_A": 2.23, "interface_dipole_eV": -0.17, "alignment": "straddling (type I), with the lower conduction edge in Na₂O and the higher valence edge in Na₂O"}, "standard_errors": {}, "definitions": {"valence_offset_eV": "The film's valence edge less the substrate's.", "conduction_offset_eV": "The film's conduction edge less the substrate's.", "work_of_separation_J_per_m2": "The energy to part the interface into two relaxed slabs, with the film still strained.", "shortest_distance_across_A": "The shortest distance between an atom of the substrate and one of the film.", "interface_dipole_eV": "How far joining raises the film's levels against the substrate's, from where a common vacuum level puts them."}, "search": ["the learned potential PET-MAD, with D3's dispersion, relaxed 32 placings, and has a work of separation of 1.68 J/m² for this one", "Sr₂B₂O₅ ends, before relaxing and in one cell of its face, in SrO₂, SrO at 0.4 Å, B₂O at 1.0 Å, O₂ at 2.0 Å", "Na₂O ends, before relaxing and in one cell of its face, in Na₂O, Na₂O at 1.9 Å"], "other_endings": [], "bonding": "shortest distance across 2.23 Å (Na–O, the film's atom first); contacts within 1.17 times their covalent radii and 0.7 Å of both atoms' shortest: Na–O 12.1 per nm² at 2.23–2.55 Å, O–Sr 4.9 per nm² at 2.39–2.43 Å, Na–B 4.9 per nm² at 2.73–2.89 Å", "structure": {"cell_A": [[5.335, 0.0, 0.0], [0.0, 7.723, 0.0], [0.0, 0.0, 56.0]], "symbols": "O Sr O O Sr B B O O O O B B Sr O O Sr O O Sr O O Sr B B O O O O B B Sr O O Sr O O Sr O O Sr B B O O O O B B Sr O O Sr O O Sr O O Sr B B O O O O B B Sr O O Sr O Na Na O Na Na O Na Na O Na Na O Na Na O Na Na O Na Na O Na Na O Na Na O Na Na O Na Na O Na Na O Na Na O Na Na O Na Na O Na Na O Na Na O Na Na O Na Na O Na Na O", "substrate_atoms": 72, "positions_from_the_learned_potential_A": [[4.66, 6.99, 7.45], [3.1, 1.36, 7.72], [4.44, 3.32, 7.91], [1.51, 3.15, 7.74], [2.91, 5.23, 7.97], [0.36, 3.57, 8.3], [0.14, 7.44, 8.42], [1.49, 7.33, 8.54], [4.73, 0.46, 9.43], [0.6, 4.43, 9.45], [3.78, 5.24, 10.28], [5.13, 5.14, 10.4], [4.94, 1.27, 10.57], [2.41, 7.31, 11.0], [3.79, 1.73, 11.14], [0.82, 1.46, 11.14], [2.19, 3.53, 11.34], [0.54, 5.65, 11.43], [3.18, 7.28, 13.35], [4.85, 1.72, 13.45], [3.49, 3.8, 13.6], [1.13, 3.5, 13.68], [5.09, 5.65, 13.78], [2.3, 3.96, 14.22], [2.42, 0.1, 14.35], [1.07, 0.01, 14.49], [3.22, 0.87, 15.27], [2.12, 4.72, 15.4], [4.26, 5.58, 16.19], [2.92, 5.49, 16.33], [3.04, 1.63, 16.46], [0.24, 7.67, 16.89], [4.2, 2.08, 17.0], [1.85, 1.79, 17.08], [0.48, 3.87, 17.23], [2.16, 6.03, 17.32], [4.83, 7.64, 19.26], [3.15, 2.08, 19.35], [4.52, 4.15, 19.5], [1.54, 3.86, 19.58], [2.91, 6.0, 19.68], [0.37, 4.31, 20.12], [0.25, 0.46, 20.25], [1.6, 0.37, 20.39], [4.78, 1.22, 21.17], [0.55, 5.08, 21.31], [3.74, 5.93, 22.09], [5.09, 5.84, 22.23], [4.96, 1.99, 22.36], [2.43, 0.3, 22.8], [3.8, 2.44, 22.9], [0.82, 2.15, 22.98], [2.19, 4.23, 23.13], [0.51, 6.38, 23.22], [3.18, 0.26, 25.12], [4.86, 2.43, 25.28], [3.51, 4.5, 25.34], [1.16, 4.26, 25.6], [5.08, 6.38, 25.56], [2.36, 4.73, 26.02], [2.41, 0.78, 26.1], [1.06, 0.69, 26.22], [3.17, 1.52, 27.05], [2.29, 5.57, 27.16], [4.44, 6.32, 28.04], [3.1, 6.18, 28.18], [3.24, 2.28, 28.24], [0.54, 0.62, 28.73], [4.5, 2.69, 28.52], [2.18, 2.49, 29.06], [0.66, 4.51, 28.8], [2.37, 6.54, 29.26], [4.01, 0.69, 48.55], [1.52, 0.69, 48.55], [2.77, 2.62, 48.4], [1.43, 2.62, 46.56], [4.1, 2.62, 46.56], [0.1, 0.69, 46.64], [4.1, 0.69, 44.64], [1.44, 0.69, 44.64], [2.77, 2.62, 44.62], [1.43, 2.62, 42.71], [4.1, 2.62, 42.71], [0.1, 0.69, 42.71], [4.1, 0.69, 40.76], [1.43, 0.69, 40.76], [2.77, 2.62, 40.76], [1.43, 2.62, 38.82], [4.1, 2.62, 38.82], [0.1, 0.69, 38.82], [4.1, 0.69, 36.88], [1.43, 0.69, 36.88], [2.77, 2.62, 36.88], [1.43, 2.62, 34.96], [4.09, 2.62, 34.93], [0.1, 0.69, 34.95], [4.1, 0.7, 32.97], [1.44, 0.69, 33.07], [2.76, 2.62, 32.98], [1.32, 2.57, 31.2], [4.01, 2.65, 30.84], [0.07, 0.66, 31.11], [4.01, 4.55, 48.55], [1.52, 4.55, 48.55], [2.77, 6.48, 48.4], [1.43, 6.48, 46.56], [4.1, 6.48, 46.56], [0.1, 4.55, 46.64], [4.1, 4.55, 44.64], [1.44, 4.55, 44.64], [2.77, 6.48, 44.62], [1.43, 6.48, 42.71], [4.1, 6.48, 42.71], [0.1, 4.55, 42.71], [4.1, 4.55, 40.76], [1.43, 4.55, 40.76], [2.77, 6.48, 40.76], [1.43, 6.48, 38.82], [4.1, 6.48, 38.82], [0.1, 4.55, 38.82], [4.1, 4.55, 36.88], [1.43, 4.55, 36.88], [2.77, 6.48, 36.88], [1.43, 6.48, 34.96], [4.1, 6.49, 34.93], [0.1, 4.55, 34.95], [4.11, 4.55, 32.98], [1.46, 4.54, 33.05], [2.77, 6.48, 33.02], [1.35, 6.5, 31.25], [4.02, 6.49, 30.9], [0.13, 4.57, 31.13]], "relaxed_positions_A": [[4.66, 6.99, 7.45], [3.1, 1.36, 7.72], [4.44, 3.32, 7.91], [1.51, 3.15, 7.74], [2.91, 5.23, 7.97], [0.36, 3.57, 8.3], [0.14, 7.44, 8.42], [1.49, 7.33, 8.54], [4.73, 0.46, 9.43], [0.6, 4.43, 9.45], [3.78, 5.24, 10.28], [5.13, 5.14, 10.4], [4.94, 1.27, 10.57], [2.41, 7.31, 11.0], [3.79, 1.73, 11.14], [0.82, 1.46, 11.14], [2.19, 3.53, 11.34], [0.54, 5.65, 11.43], [3.18, 7.28, 13.35], [4.85, 1.72, 13.45], [3.49, 3.8, 13.6], [1.13, 3.5, 13.68], [5.09, 5.65, 13.78], [2.3, 3.96, 14.22], [2.42, 0.1, 14.35], [1.07, 0.01, 14.49], [3.22, 0.87, 15.27], [2.12, 4.72, 15.4], [4.26, 5.58, 16.19], [2.92, 5.49, 16.33], [3.04, 1.63, 16.46], [0.24, 7.67, 16.89], [4.2, 2.08, 17.0], [1.85, 1.79, 17.08], [0.48, 3.87, 17.23], [2.16, 6.03, 17.32], [4.83, 7.64, 19.26], [3.15, 2.08, 19.35], [4.52, 4.15, 19.5], [1.54, 3.86, 19.58], [2.91, 6.0, 19.68], [0.37, 4.31, 20.12], [0.25, 0.46, 20.25], [1.6, 0.37, 20.39], [4.78, 1.22, 21.17], [0.55, 5.08, 21.31], [3.74, 5.93, 22.09], [5.09, 5.84, 22.23], [4.96, 1.99, 22.36], [2.43, 0.3, 22.8], [3.8, 2.44, 22.9], [0.82, 2.15, 22.98], [2.19, 4.23, 23.13], [0.51, 6.38, 23.22], [3.19, 0.26, 25.11], [4.86, 2.43, 25.29], [3.51, 4.5, 25.33], [1.16, 4.25, 25.6], [5.07, 6.38, 25.56], [2.36, 4.73, 26.01], [2.41, 0.77, 26.1], [1.06, 0.69, 26.2], [3.17, 1.49, 27.06], [2.3, 5.58, 27.14], [4.44, 6.31, 28.05], [3.1, 6.18, 28.18], [3.24, 2.28, 28.24], [0.55, 0.62, 28.72], [4.5, 2.7, 28.49], [2.19, 2.5, 29.06], [0.67, 4.51, 28.79], [2.36, 6.54, 29.26], [4.02, 0.69, 48.59], [1.53, 0.69, 48.59], [2.77, 2.62, 48.44], [1.43, 2.62, 46.6], [4.1, 2.62, 46.6], [0.1, 0.69, 46.68], [4.11, 0.69, 44.68], [1.44, 0.69, 44.68], [2.77, 2.62, 44.67], [1.44, 2.62, 42.75], [4.1, 2.62, 42.75], [0.1, 0.69, 42.75], [4.1, 0.69, 40.81], [1.44, 0.69, 40.81], [2.77, 2.62, 40.81], [1.44, 2.62, 38.86], [4.1, 2.62, 38.86], [0.1, 0.69, 38.86], [4.1, 0.69, 36.92], [1.44, 0.69, 36.92], [2.77, 2.62, 36.92], [1.43, 2.62, 34.98], [4.1, 2.62, 34.95], [0.1, 0.69, 34.97], [4.1, 0.7, 32.97], [1.44, 0.69, 33.07], [2.76, 2.62, 32.99], [1.33, 2.58, 31.19], [4.01, 2.65, 30.83], [0.07, 0.67, 31.1], [4.02, 4.55, 48.59], [1.53, 4.55, 48.59], [2.77, 6.48, 48.44], [1.43, 6.48, 46.6], [4.1, 6.48, 46.6], [0.1, 4.55, 46.68], [4.11, 4.55, 44.68], [1.44, 4.55, 44.68], [2.77, 6.48, 44.67], [1.44, 6.48, 42.75], [4.1, 6.48, 42.75], [0.1, 4.55, 42.75], [4.1, 4.55, 40.81], [1.44, 4.55, 40.81], [2.77, 6.48, 40.81], [1.44, 6.48, 38.86], [4.1, 6.48, 38.86], [0.1, 4.55, 38.86], [4.1, 4.55, 36.92], [1.44, 4.55, 36.92], [2.77, 6.48, 36.92], [1.44, 6.48, 34.99], [4.1, 6.48, 34.95], [0.1, 4.55, 34.97], [4.11, 4.55, 32.98], [1.45, 4.54, 33.06], [2.77, 6.48, 33.03], [1.36, 6.5, 31.25], [4.02, 6.48, 30.89], [0.13, 4.57, 31.12]], "largest_force_eV_per_A": 0.023}, "run_times": ["structure search with the learned potential PET-MAD and D3 (132 atoms): 356 s on 16 vCPUs (AMD EPYC).", "r²SCAN+rVV10 potentials and edges of a bulk crystal in our DFT code, 2 runs (3 to 36 atoms): 8 to 9 s each on 16 vCPUs (AMD EPYC).", "HSE06 band edges of a bulk crystal in our DFT code (36 atoms): 28 s on 60 vCPUs (AMD EPYC).", "HSE06 band edges of a bulk crystal in our DFT code (3 atoms): 6 s on 16 vCPUs (Intel Xeon).", "r²SCAN+rVV10 relaxation of a slab in our DFT code, 3 runs (60 to 132 atoms): 62 to 232 s each on 16 vCPUs (AMD EPYC, Intel Xeon).", "r²SCAN+rVV10 single point of a slab in our DFT code, 3 runs (60 to 132 atoms): 50 to 420 s each on 16 vCPUs (Intel Xeon)."]}